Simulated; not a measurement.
{"material": "R-3m CuCrO₂(1-102) on P4/nmm PrOCl(001)", "family": "junctions of semiconductors and insulators", "design": {"substrate": "PrOCl", "film": "CuCrO2", "fit": 1}, "method": "One abrupt interface between two stoichiometric slabs in vacuum, at 0 K, with the film strained to the substrate. Indices are on the axes of each space group's standard setting. Each crystal was relaxed beforehand in r²SCAN+rVV10 in VASP. The learned potential PET-MAD ranked its faces and endings, and with D3 chose the arrangement, and but for magnetic metals and some other magnets set the film's thinning and inner displacements and each slab's far face, which DFT holds as they are. r²SCAN+rVV10 in our DFT code (PAW, 480 eV, dipole correction) relaxed up to 6 Å on each side of the interface, and the same atoms of each slab alone, for up to three pairs of endings. The values are those of the pair with the highest work of separation less the cost of its two cuts, which is the potential's less what the bare slabs gain in DFT. Band edges are those of the unstrained bulk crystals in HSE06, plus any spin–orbit shift from r²SCAN in VASP, lined up by the atoms' potentials in each slab's middle, and followed to the interface along any field there.", "check_against_measurements": {"summary": "The valence offsets were compared with published measurements on 103 pairs, whatever face was measured, and the conduction offsets on 40, many of them derived from measured gaps. They were 0.91 and 0.93 eV off (root mean square). Half of the valence offsets were within 0.38 eV, but 19 missed by over 1 eV, and the worst by 3.9 eV. Sorted afterwards, those with a face that is said to be made neutral by a partly filled plane, or with a warning of a field, did no better than predicting no change, and those with a gap of over 6 eV were about 1.2 eV off. The work and the dipole are unchecked. About a fifth of the library was added after this comparison: most of its magnets, ordered alloys and semimetals, every crystal of over 24 atoms, and those with Pr, Nd or a noble gas.", "properties": {"valence offset": {"bar": "missed, with a mean error in a change of 0.92 eV, against a bar of 0.35 and 1.76 for predicting no change", "least_change_taken_as_resolved": "0.95 eV"}, "conduction offset": {"bar": "missed, with a mean error in a change of 0.70 eV, against a bar of 0.35 and 1.42 for predicting no change", "least_change_taken_as_resolved": "0.95 eV"}}}, "warnings": ["HSE06 can miss a magnet's gap by over 1 eV. It makes those of iron(III)'s and chromium(III)'s oxides too wide, and those of manganese(II)'s compounds too narrow.", "The 4f electrons of Pr are held in the core, as for a trivalent atom, by pslibrary's PAW files with an added f projector that was set by agreement with VASP.", "In real PrOCl, 4f levels can lie inside this gap, which may then be narrower by over 1 eV, with a higher valence edge, and neither code has them.", "Nothing tests how far the two crystals would react in time, or whether this interface could be grown. Other faces, endings or oxygen contents can give very different values."], "substrate": {"formula": "PrOCl", "space_group": "P4/nmm", "lattice_lengths_A": [4.068, 4.068, 6.804], "face": "(001)", "cells_in_the_ending": 1, "outer_planes_before_relaxing": "Cl, Pr at 1.3 Å, O₂ at 2.5 Å", "on_the_relaxed_bare_face": "each element's outermost atom lies at a depth of 0.0 Å for Cl, 1.4 Å for Pr and 2.6 Å for O", "hse06_gap_eV": 5.89, "r2scan_rvv10_gap_without_spin_orbit_coupling_eV": 4.99, "spin_orbit_coupling_included": true, "bare_ionisation_energy_eV": 7.98, "bare_electron_affinity_eV": 2.09}, "film": {"formula": "CuCrO2", "space_group": "R-3m", "lattice_lengths_A": [2.933, 2.933, 17.195], "face": "(1-102)", "cells_in_the_ending": 1, "outer_planes_before_relaxing": "O, CuCr at 0.5 Å, O at 1.0 Å, O at 2.4 Å", "on_the_relaxed_bare_face": "each element's outermost atom lies at a depth of 0.0 Å for O, 0.6 Å for Cr and 0.6 Å for Cu", "space_group_note": "The group is that without the spins. The cell was relaxed in a magnetic order of lower symmetry.", "note": "The lattice lengths are the unstrained crystal's, and the bare levels the strained film's.", "hse06_gap_eV": 3.26, "r2scan_rvv10_gap_without_spin_orbit_coupling_eV": 1.89, "spin_orbit_coupling_included": false, "bare_ionisation_energy_eV": 6.05, "bare_electron_affinity_eV": 2.79}, "fit": "2 cells of CuCrO₂(1-102) on 2 of PrOCl(001), with [1-10-1] along [110], in 33.1 Å² and 100 atoms; the film is strained by −3.1% and −3.5% in the plane and +3.7% along its normal", "values": {"valence_offset_eV": 2.39, "conduction_offset_eV": -0.24, "work_of_separation_J_per_m2": 0.44, "shortest_distance_across_A": 2.67, "interface_dipole_eV": 0.46, "alignment": "straddling (type I), with the lower conduction edge in CuCrO₂ and the higher valence edge in CuCrO₂"}, "standard_errors": {}, "definitions": {"valence_offset_eV": "The film's valence edge less the substrate's.", "conduction_offset_eV": "The film's conduction edge less the substrate's.", "work_of_separation_J_per_m2": "The energy to part the interface into two relaxed slabs, with the film still strained.", "shortest_distance_across_A": "The shortest distance between an atom of the substrate and one of the film.", "interface_dipole_eV": "How far joining raises the film's levels against the substrate's, from where a common vacuum level puts them."}, "search": ["the learned potential PET-MAD, with D3's dispersion, relaxed 32 placings, and has a work of separation of 0.42 J/m² for this one", "PrOCl ends, before relaxing and in one cell of its face, in Cl, Pr at 1.3 Å, O₂ at 2.5 Å", "CuCrO₂ ends, before relaxing and in one cell of its face, in O, CuCr at 0.5 Å, O at 1.0 Å, O at 2.4 Å", "the potential has no spin, and was given La in place of Pr and Ga in place of Cr"], "other_endings": [], "bonding": "shortest distance across 2.67 Å (Cr–Cl, the film's atom first); contacts within 1.17 times their covalent radii and 0.7 Å of both atoms' shortest: Cr–Cl 3.0 per nm² at 2.67 Å", "magnetism": ["bulk CuCrO₂ is antiferromagnetic, with 2.8 µB on Cr, which came lowest from 4 collinear starts in VASP's r²SCAN before it was relaxed, though another nearly ties with it; longer and non-collinear orders weren't tried, and the real crystal's may differ", "in our DFT code's spheres, which differ from VASP's, its magnetic atoms nearest the interface have 2.3 µB on Cr, against 2.3 µB on Cr at the bare face; inside the slab they have 2.3 µB on Cr", "CuCrO₂'s cells are counted as magnetic ones, and its slab's moments needn't cancel", "CuCrO₂'s edges leave out spin–orbit coupling", "with spins started as in the bulk, the joined cell has 0.0 µB, and its parts 0.0"], "moments_of_the_structures_atoms_bohr_magnetons": [0.0, 0.0, 0.0, 0.0, -0.0, -0.0, 0.0, 0.0, -0.0, -0.0, -0.0, 0.0, 0.0, 0.0, 0.0, -0.0, 0.0, -0.01, 0.0, 0.0, 0.0, 0.0, -0.0, -0.0, 0.0, 0.0, -0.0, -0.0, -0.0, 0.0, 0.0, -0.0, -0.0, 0.0, 0.0, 0.0, -0.02, 0.01, -2.29, -0.02, 0.01, 2.34, -0.01, 0.01, -0.02, 0.01, -2.34, -0.01, 0.01, 2.34, -0.01, 0.01, -0.01, 0.01, -2.34, -0.01, 0.01, 2.34, -0.01, 0.01, -0.01, 0.01, -2.35, -0.01, 0.02, 2.29, -0.01, 0.02, -0.02, 0.01, -2.29, -0.02, 0.01, 2.34, -0.01, 0.01, -0.02, 0.01, -2.34, -0.01, 0.01, 2.34, -0.01, 0.01, -0.01, 0.01, -2.34, -0.01, 0.01, 2.34, -0.01, 0.01, -0.01, 0.01, -2.35, -0.02, 0.02, 2.34, -0.01, 0.02], "structure": {"cell_A": [[4.068, 4.068, 0.0], [-4.068, 4.068, 0.0], [0.0, 0.0, 53.76]], "symbols": "Cl Pr O O Pr Cl Cl Pr O O Pr Cl Cl Pr O O Pr Cl Cl Pr O O Pr Cl Cl Pr O O Pr Cl Cl Pr O O Pr Cl O Cu Cr O O Cr Cu O O Cu Cr O O Cr Cu O O Cu Cr O O Cr Cu O O Cu Cr O O Cr Cu O O Cu Cr O O Cr Cu O O Cu Cr O O Cr Cu O O Cu Cr O O Cr Cu O O Cu Cr O O Cr Cu O", "substrate_atoms": 36, "positions_from_the_learned_potential_A": [[-2.03, 4.07, 6.85], [0.0, 2.03, 8.28], [-4.06, 4.07, 9.51], [-2.03, 6.1, 9.51], [-2.03, 4.07, 10.73], [0.0, 2.03, 12.1], [-2.03, 4.07, 13.85], [0.0, 2.03, 15.18], [0.0, 0.0, 16.38], [2.03, 2.03, 16.38], [-2.03, 4.07, 17.58], [0.0, 2.03, 18.91], [-2.03, 4.07, 20.65], [0.01, 2.04, 22.01], [0.0, 0.01, 23.28], [2.03, 2.04, 23.23], [-2.03, 4.07, 24.46], [0.18, 2.21, 25.92], [2.03, 4.07, 6.85], [0.0, 6.1, 8.28], [0.01, 4.07, 9.51], [-2.03, 2.03, 9.51], [2.04, 4.07, 10.73], [0.0, 6.1, 12.1], [2.03, 4.07, 13.85], [0.0, 6.1, 15.18], [0.0, 4.07, 16.38], [2.03, 6.1, 16.38], [2.03, 4.07, 17.58], [0.0, 6.1, 18.91], [2.03, 4.07, 20.65], [-0.0, 6.1, 22.04], [0.01, 4.06, 23.23], [-2.02, 2.03, 23.28], [2.04, 4.08, 24.49], [-0.14, 5.97, 25.77], [-2.42, 3.71, 46.91], [-1.21, 4.92, 46.24], [1.98, 6.08, 46.21], [0.04, 6.17, 45.73], [-1.82, 2.28, 44.29], [0.39, 6.53, 43.75], [-0.6, 3.49, 43.7], [0.61, 4.71, 43.13], [0.8, 6.95, 41.78], [-2.04, 4.07, 41.21], [1.01, 5.08, 41.21], [-0.82, 5.26, 40.64], [1.34, 5.46, 39.26], [-0.49, 5.63, 38.69], [-1.5, 2.58, 38.69], [-0.28, 3.76, 38.12], [-0.15, 6.0, 36.74], [-3.0, 3.12, 36.17], [0.06, 4.13, 36.17], [-1.77, 4.31, 35.6], [0.39, 4.51, 34.22], [-1.44, 4.68, 33.65], [1.61, 5.69, 33.65], [-1.23, 2.84, 33.04], [-1.03, 5.08, 31.72], [0.19, 6.29, 31.14], [-0.81, 3.26, 31.09], [-2.67, 3.44, 30.57], [-0.46, 3.63, 29.12], [-2.41, 3.7, 28.68], [0.79, 4.88, 28.63], [2.0, 6.08, 27.96], [-0.39, 1.68, 46.91], [0.82, 2.89, 46.24], [4.01, 4.04, 46.21], [2.07, 4.14, 45.73], [0.21, 0.24, 44.29], [2.43, 4.49, 43.75], [1.43, 1.45, 43.7], [2.64, 2.67, 43.13], [2.83, 4.92, 41.78], [-0.01, 2.04, 41.21], [3.04, 3.05, 41.21], [1.21, 3.22, 40.64], [3.38, 3.42, 39.26], [1.55, 3.59, 38.69], [0.53, 0.54, 38.69], [-2.31, 5.8, 38.12], [1.88, 3.96, 36.74], [-0.96, 1.08, 36.17], [2.09, 2.1, 36.17], [0.26, 2.27, 35.6], [2.43, 2.47, 34.22], [0.6, 2.64, 33.65], [3.65, 3.66, 33.65], [0.8, 0.81, 33.04], [1.01, 3.06, 31.72], [2.23, 4.27, 31.11], [1.22, 1.24, 31.1], [-0.62, 1.42, 30.52], [-2.48, 5.64, 29.12], [-0.31, 1.73, 28.57], [-1.23, 6.89, 28.62], [-0.03, 8.11, 27.96]], "relaxed_positions_A": [[-2.03, 4.07, 6.85], [0.0, 2.03, 8.28], [-4.06, 4.07, 9.51], [-2.03, 6.1, 9.51], [-2.03, 4.07, 10.73], [0.0, 2.03, 12.1], [-2.03, 4.07, 13.85], [0.0, 2.03, 15.18], [0.0, 0.0, 16.38], [2.03, 2.03, 16.38], [-2.03, 4.07, 17.58], [0.0, 2.03, 18.91], [-2.03, 4.07, 20.65], [-0.01, 2.03, 22.0], [-0.0, 0.01, 23.25], [2.02, 2.03, 23.2], [-2.03, 4.07, 24.42], [0.16, 2.2, 25.95], [2.03, 4.07, 6.85], [0.0, 6.1, 8.28], [0.01, 4.07, 9.51], [-2.03, 2.03, 9.51], [2.04, 4.07, 10.73], [0.0, 6.1, 12.1], [2.03, 4.07, 13.85], [0.0, 6.1, 15.18], [0.0, 4.07, 16.38], [2.03, 6.1, 16.38], [2.03, 4.07, 17.58], [0.0, 6.1, 18.91], [2.03, 4.07, 20.65], [0.0, 6.1, 22.04], [0.0, 4.05, 23.2], [-2.02, 2.03, 23.25], [2.02, 4.06, 24.45], [-0.13, 5.97, 25.71], [-2.41, 3.72, 46.86], [-1.2, 4.93, 46.19], [1.99, 6.08, 46.16], [0.05, 6.18, 45.68], [-1.81, 2.28, 44.24], [0.41, 6.53, 43.7], [-0.59, 3.49, 43.65], [0.62, 4.71, 43.08], [0.81, 6.95, 41.74], [-2.03, 4.07, 41.16], [1.02, 5.09, 41.16], [-0.81, 5.26, 40.59], [1.35, 5.46, 39.21], [-0.47, 5.63, 38.64], [-1.49, 2.58, 38.64], [-0.27, 3.77, 38.07], [-0.14, 6.0, 36.69], [-2.98, 3.12, 36.12], [0.07, 4.14, 36.12], [-1.76, 4.31, 35.55], [0.4, 4.51, 34.17], [-1.42, 4.68, 33.6], [1.63, 5.7, 33.6], [-1.23, 2.83, 32.98], [-1.02, 5.09, 31.71], [0.18, 6.29, 31.09], [-0.81, 3.25, 31.08], [-2.67, 3.43, 30.54], [-0.44, 3.64, 29.16], [-2.37, 3.73, 28.68], [0.8, 4.87, 28.67], [1.98, 6.07, 27.99], [-0.38, 1.68, 46.86], [0.84, 2.89, 46.19], [4.02, 4.05, 46.16], [2.09, 4.14, 45.68], [0.22, 0.25, 44.24], [2.44, 4.5, 43.7], [1.44, 1.46, 43.65], [2.66, 2.68, 43.08], [2.85, 4.92, 41.74], [0.0, 2.04, 41.16], [3.05, 3.06, 41.16], [1.22, 3.23, 40.59], [3.39, 3.43, 39.21], [1.56, 3.6, 38.64], [0.54, 0.55, 38.64], [-2.3, 5.8, 38.07], [1.9, 3.97, 36.69], [-0.95, 1.09, 36.12], [2.1, 2.11, 36.12], [0.27, 2.28, 35.55], [2.44, 2.48, 34.17], [0.61, 2.65, 33.6], [3.66, 3.67, 33.6], [0.79, 0.8, 32.98], [1.03, 3.07, 31.7], [2.22, 4.26, 31.05], [1.21, 1.23, 31.08], [-0.63, 1.41, 30.44], [-2.46, 5.66, 29.16], [-0.28, 1.76, 28.54], [-1.23, 6.9, 28.67], [-0.04, 8.09, 27.99]], "largest_force_eV_per_A": 0.049}, "notes_on_the_results": {"warnings": ["In the slab of CuCrO₂, the elements' potentials have shifted from the bulk's by amounts that differ by 0.26 eV, and their mean places its edges."]}, "run_times": ["structure search with the learned potential PET-MAD and D3 (100 atoms): 152 s on 16 vCPUs (AMD EPYC).", "r²SCAN+rVV10 potentials and edges of a bulk crystal in our DFT code, 2 runs (6 to 8 atoms): 6 to 12 s each on 16 vCPUs (AMD EPYC).", "HSE06 band edges of a bulk crystal in our DFT code (6 atoms): 62 s on 16 vCPUs (AMD EPYC).", "HSE06 band edges of a bulk crystal in our DFT code (8 atoms): 13 s on 16 vCPUs (AMD EPYC).", "r²SCAN+rVV10 relaxation of a slab in our DFT code, 3 runs (36 to 100 atoms): 75 to 881 s each on 16 vCPUs (Intel Xeon).", "r²SCAN+rVV10 single point of a slab in our DFT code, 3 runs (36 to 100 atoms): 31 to 455 s each on 16 vCPUs (Intel Xeon)."]}